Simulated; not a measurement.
{"reaction": "RhF6 + HBr → RhBrF5 + HF", "what": "Protolysis in the gas: the Br of HBr takes the place of F on Rh, and that leaves with its H.", "about": "One reaction of two uncharged molecules in the gas. The first is a precursor for atomic layer or chemical vapour deposition, a fragment of one or the product of its earlier exchanges, and the other a co-reactant, etchant, by-product or radical that it may meet. Such reactions run where doses overlap, and are only analogues of those on a surface. The reaction was listed by rule, so the same pair may react faster in another way, and its molecules may never have been made. Each is taken as a monomer, though some, such as BH3 and many of Al's, dimerise. Formulas show which atoms are joined, and no multiple bonds.", "method": {"program": "PySCF 2.15.1, in Gaussian basis sets with density fitting. Elements beyond Kr have scalar-relativistic core potentials, and lighter ones no relativity.", "search": "The learned potential OrbMol-v2 searched each molecule's shapes, conformers and spins. It sought the path from random guesses with the bonds half made, and by drawing the free molecules together, and followed each saddle down on both sides. Isomers of one complex are taken to interconvert freely.", "structures": "The lowest few forms of each molecule and the lowest path's saddles were relaxed in ωB97X-D3(BJ), in def2-TZVP with def2-SVP on C and H. So were that path's intermediates, and the reactants' complex and the deepest one where the potential binds them by over 34 kJ/mol, in one whole spin. That functional also gave the harmonic vibrations (by finite differences), the dipoles, the Mayer bond orders and the Hirshfeld charges, whose free atoms are spherical, spin-restricted Hartree–Fock ones.", "energies": "Single points on those structures in def2-TZVPD, with no counterpoise correction. ωB97M-V is the main method, and each molecule has the spin that is lowest in it. Open shells are unrestricted, and so is a singlet saddle, pair's complex or molecule with a partly filled d shell, where ωB97X-D3(BJ) finds that lower. Those states were tested for stability only in that functional, from which the others start. The d⁰ molecules of Cr, Ru and Os were tested too, unless a doubt says otherwise, but are taken as open shells only where all four functionals prefer that by 8 kJ/mol or more, since exact exchange favours it. Other singlet molecules are restricted and untested. r²SCAN has no exact exchange, and usually puts barriers too low. Spin–orbit coupling is left out, but for the levels of free O, OH and halogen atoms, which are from separate first-order PBE0 runs in our DFT code.", "CCSD(T)": "On restricted Hartree–Fock orbitals with a frozen core, in def2-TZVPP, plus MP2's change on going to def2-QZVPP. It isn't extrapolated to a complete basis. Transition metals' outer s and p shells, and the d shells of Ga to Br and In to I, are correlated in these valence bases with no counterpoise correction, which overbinds their saddles and complexes (by up to 26 kJ/mol, or 39%, in a few tests in MP2).", "thermal_terms": "Ideal gases at 1 bar, of rigid rotors with unscaled harmonic vibrations, each in one conformer. The entropy of modes under about 100 cm⁻¹ is damped by Grimme's formula. All the methods share these terms.", "rates": "Transition-state theory from the free reactants over each saddle, with Eckart's tunnelling. That is in series with their meeting, as hard spheres 5 Å across, and with the products' parting, by detailed balance with such a meeting (or for a single product, with its falling apart at kT/h). They're forward rates, in the limit of high pressure, with any complex in a steady state. An error of 10 kJ/mol changes one eightfold at 300 °C. The shared entropies' error can be tenfold too, and isn't in the spread."}, "known_errors": ["Against measurements on small molecules, ωB97M-V missed three of our five marks. Its reaction enthalpies are off by 7 kJ/mol on average (8%) in 27 cases with no transition metal, which passed, and by 20 (24%) in 14 with one, which missed. Its 16 rates of abstraction are off threefold on average, which passed. Its 12 other rates are off twentyfold, and their changes between like cases by 106%, which missed. The worst are its only two of transition metals: Ti(NMe2)4 with NH3 is ten million times too slow, for no known reason, and Fe(CO)4 with H2, which changes spin, 20,000 times too fast. Its 20 activation energies are off by 7 kJ/mol (42%), which missed. In that order CCSD(T), which lacks that Ti case, is off by 6%, 16%, elevenfold, eightfold and 21%. Four more cases have no calculated rate. Nearly all the rates are of silanes and germanes, and none is of Mo, W, Ru, Rh or Ir, nor of an exchange between centres, a silylation, an addition to an oxo or a transfer of O.", "In 47 random cases with a rate, most of them small, a separate search from other random starts gave one over ten times higher in 1 (2%), by 300,000 times, and over ten times lower in 2.", "DFT refines only the potential's lowest saddle for a stage, unless that fails. "], "molecules": {"RhF6": {"spin": "quartet", "reacting_bonds": ["Rh–F 1.81 Å, order 0.90"], "charges_e": ["Rh +1.05"], "dipole_D": 0.0, "symmetry_number": 24}, "HBr": {"spin": "singlet", "reacting_bonds": ["H–Br 1.42 Å, order 0.99"], "dipole_D": 0.95, "symmetry_number": 1}, "RhBrF5": {"spin": "quartet", "other_spins_over_it_kJ_mol": {"doublet, as one determinant that mixes spins (⟨S²⟩ is 1.76 in ωB97M-V), so the pure spin's gap can be far from this": {"ωB97M-V": 0.7, "PW6B95-D3(BJ)": 3.2, "PBE0-D3(BJ)": 4.6, "r²SCAN-D4": 30.3}}, "reacting_bonds": ["Rh–Br 2.54 Å, order 0.58"], "charges_e": ["Rh +0.84"], "dipole_D": 5.26, "symmetry_number": 4}, "HF": {"spin": "singlet", "reacting_bonds": ["H–F 0.93 Å, order 0.97"], "dipole_D": 1.9, "symmetry_number": 1}}, "reaction_enthalpy_at_298_K_kJ_mol": {"ωB97M-V": -120.7, "PW6B95-D3(BJ)": -99.1, "PBE0-D3(BJ)": -85.5, "r²SCAN-D4": -52.6, "CCSD(T)": -104.8, "range": "68.1 kJ/mol, 74% of their mean size", "signs": "agree"}, "of_which_zero_point_kJ_mol": 2.0, "reaction_entropy_at_298_K_J_mol_K": 23.6, "ωB97M-V_reaction_free_energy_at_1_bar_kJ_mol": {"100 °C": -129.2, "200 °C": -131.2, "300 °C": -133.1, "400 °C": -135.0}, "paths": [{"whole_spin": "quartet", "tries": 192, "path": "The lowest found. A lower one may exist.", "stages": [{"no_saddle_in_DFT": "On the potential the free reactants can fall together into an intermediate that of the reacting bonds has only the old Rh–F and the new H–F with no barrier. ωB97X-D3(BJ) single points at 17 places on that approach, from +47 to -144 kJ/mol over those molecules in their lowest spins, rise by 4 kJ/mol, so there may be a barrier of up to about that, but a search from their top found no saddle of this reaction."}, {"saddle_between": "an intermediate that of the reacting bonds has only the old Rh–F and the new H–F and the products' complex, by descents in DFT", "imaginary_mode_cm-1": "104i", "enthalpy_over_the_free_reactants_at_298_K_kJ_mol": {"ωB97M-V": -105.9, "PW6B95-D3(BJ)": -78.2, "PBE0-D3(BJ)": -58.2, "r²SCAN-D4": 5.1, "CCSD(T)": -75.8, "range": "111.0 kJ/mol, 172% of their mean size", "signs": "differ"}, "of_which_zero_point_kJ_mol": 8.4, "entropy_at_298_K_J_mol_K": -102.6, "parting": ["Rh–F 2.57 Å, order 0.21", "H–Br 3.88 Å, order 0.00"], "forming": ["Rh–Br 3.19 Å, order 0.21", "H–F 0.95 Å, order 0.89"], "charge_on_the_first_reactants_atoms_e": -0.25, "spin_on_them": 2.06, "structure_Å": "Rh 0.00 0.00 0.00; F -1.36 1.05 -0.53; F -0.65 -0.37 1.63; F -0.89 -1.51 -0.62; F 1.52 -0.94 0.17; F 1.38 1.41 -1.64; F 0.87 1.51 0.73; Br 0.08 -0.94 -3.05; H 1.54 1.91 -0.85"}], "lowest_complexes_found": [{"what": "the reactants' complex", "enthalpy_over_the_free_reactants_at_298_K_kJ_mol": {"ωB97M-V": -54.8, "PW6B95-D3(BJ)": -38.1, "PBE0-D3(BJ)": -23.7, "r²SCAN-D4": 10.4, "range": "65.2 kJ/mol, 205% of their mean size", "signs": "differ"}, "entropy_at_298_K_J_mol_K": -95.8, "parting": ["Rh–F 1.99 Å, order 0.42", "H–Br 1.43 Å, order 0.94"], "forming": ["Rh–Br 3.43 Å, order 0.03", "H–F 2.45 Å, order 0.00"], "other_bonds_between_the_two": ["F–Br 2.25 Å, order 0.41"], "charge_on_the_first_reactants_atoms_e": -0.49, "spin_on_them": 2.36}]}], "rates": {"°C": [100, 200, 300, 400], "log10_rate_constant_cm3_per_molecule_and_s": {"ωB97M-V": [-9.5, -9.5, -9.4, -9.4], "PW6B95-D3(BJ)": [-9.5, -9.5, -9.4, -9.4], "PBE0-D3(BJ)": [-9.5, -9.5, -9.4, -9.4], "r²SCAN-D4": [-12.6, -12.3, -12.2, -12.0], "CCSD(T)": [-9.5, -9.5, -9.4, -9.4], "range": [3.1, 2.8, 2.8, 2.6]}, "ωB97M-V_log10_chance_per_collision": [0.0, 0.0, 0.0, 0.0], "ωB97M-V_limited_at_300_°C_by": "the reactants' meeting, so this is only a ceiling, and the need to line up can make the real rate far lower", "ωB97M-V_tunnelling_factor_at_the_highest_saddle": [1.0, 1.0, 1.0, 1.0]}, "doubts": ["Some of these results are doubtful; see the notes after them."], "notes_on_the_results": {"doubts": ["A stage of the quartet path has no saddle in DFT, and its rate takes that stage to be no bottleneck.", "Its highest saddle lies below the free reactants in electronic energy, where transition-state theory overstates the rate."]}, "run_times": ["search over shapes, conformers and spins, with the learned potential OrbMol-v2, 4 runs (2 to 7 atoms): 12 to 31 s each on 4 vCPUs (AMD EPYC, Intel Xeon).", "ωB97X-D3(BJ) relaxations and vibrations, and single points in four functionals, in PySCF, 2 runs (7 atoms): 8,030 to 12,338 s each on 16 vCPUs (AMD EPYC).", "ωB97X-D3(BJ) relaxations and vibrations, and single points in four functionals, in PySCF, 2 runs (2 atoms): 10 s each on 4 vCPUs (AMD EPYC).", "search for a reaction's path, with the learned potential OrbMol-v2, 2 runs (9 atoms): 210 to 226 s each on 16 vCPUs (AMD EPYC).", "ωB97X-D3(BJ) single points along a path, and a saddle search from its top, in PySCF (9 atoms): 14,152 s on 8 vCPUs (AMD EPYC).", "ωB97X-D3(BJ) saddle search and vibrations, and single points in four functionals, in PySCF (9 atoms): 3,012 s on 8 vCPUs (AMD EPYC).", "ωB97X-D3(BJ) relaxation of a complex, its vibrations, and single points in four functionals, in PySCF, 2 runs (9 atoms): 2,673 to 3,040 s each on 8 vCPUs (Intel Xeon).", "CCSD(T) in a triple-zeta basis, and MP2 in that and a quadruple-zeta one, in PySCF, 2 runs (7 to 9 atoms): 8,092 to 16,401 s each on 32 vCPUs (AMD EPYC, Intel Xeon).", "CCSD(T) in a triple-zeta basis, and MP2 in that and a quadruple-zeta one, in PySCF (7 atoms): 4,445 s on 16 vCPUs (AMD EPYC).", "CCSD(T) in a triple-zeta basis, and MP2 in that and a quadruple-zeta one, in PySCF, 2 runs (2 atoms): 4 to 6 s each on 4 vCPUs (AMD EPYC)."]}